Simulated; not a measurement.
{"formula": "TcOCl4", "space_group": "P2_1/c", "property": "Bader charges", "method": {"name": "r²SCAN+rVV10, with Bader's analysis of the density", "program": "our DFT code", "known_error": "In our tests on over 100 crystals, our DFT code's and VASP's mean charges of an element differed by 0.01 e in the median, and by about 0.3 e at most, in perchlorates, where our DFT code's match a calculation with all the electrons."}, "notes": ["A Bader charge is not an oxidation state: in a salt it's usually smaller, and in an alloy it also counts how the atoms share the space.", "Our own script averages the atoms' charges, and gives any maximum of the density on a bond between two like atoms of a non-metal or metalloid to those atoms.", "The remaining notes are on the crystal's structure and ground state.", "Without a U, the gap in r²SCAN+rVV10 of a compound with moments on an open d shell can be several times too narrow.", "r²SCAN+rVV10 can choose the wrong magnetic order, or give one to a crystal that really has none."], "values": {"mean_charges_e": {"Tc": 2.04, "O": -0.54, "Cl": -0.38}, "mean_basin_volumes_Å3": {"Tc": 11.7, "O": 16.7, "Cl": 27.9}}, "structure": {"cell": {"a": 8.918, "b": 5.542, "c": 11.915, "beta": 107.9}, "sites": [["Tc", "4e", 0.2402, 0.0969, 0.4655], ["O", "4e", 0.1087, 0.2179, 0.986], ["Cl", "4e", 0.1, 0.6859, 0.8376], ["Cl", "4e", 0.2717, 0.6923, 0.1064], ["Cl", "4e", 0.3031, 0.2505, 0.31], ["Cl", "4e", 0.4738, 0.2471, 0.0812]], "relaxed_in": "r²SCAN+rVV10", "starting_structure": "a guess, made by putting other elements into another crystal's structure, and relaxing or resizing it with learned potentials"}, "ground_state": {"method": "r²SCAN+rVV10", "program": "our DFT code", "energy_above_hull_meV_per_atom": 0, "magnetic_order": "antiferromagnetic"}, "run_times": {"this_property": ["Our DFT code, r²SCAN+rVV10 single point with Bader charges (24 atoms, 80 k-points, spin-polarised): 1.8 min on 16 vCPUs (Intel Xeon)."]}}